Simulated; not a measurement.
{"film": "amorphous InGaZnO₄ (cooled at 3 K/ps)", "defect": "one F in place of an O", "series": "F atoms in place of O in amorphous InGaZnO₄ (cooled at 3 K/ps), from site to site", "method": "Plane-wave PAW DFT in our DFT code, at the one k-point (¼, ¼, ¼) and at the film's own fixed lattice. r²SCAN found the structures, with the middle of a smooth cutoff at 330 eV in the searches and then at 540 eV. HSE06, DD-PBE0 and HISS are single points at those structures, at 510 eV. DD-PBE0 has 1/ε∞ = 0.275 of exact exchange, by the film's calculated ε∞, and HISS is a double range-separated hybrid. An even number of electrons was relaxed without spin, and then tested for a lower magnetic state in r²SCAN, but not in the hybrids. \"HSE06, relaxed\" is no single point, but has each structure converged again in HSE06. At each charge DFT relaxed starting structures about the site. Where a first round of those gave a form of the wanted sort, with an even number of electrons, a learned potential proposed more. The lowest form of that sort was taken, which needn't be the lowest in the cell. Where hops were searched, it then settled, step by step, into any lower minimum that it reaches with its charge kept, either over less than 0.2 eV or, if that minimum is no hop away, by a way no higher than its lowest hop. The film wasn't annealed about it. At +1 it's the ion F⁻ at the chosen O's site, or within 2.5 Å of it. At −1, r²SCAN searched for a form that traps two further electrons on metals, of which one lies within 4.2 Å of that site or of the ion. Where there is none, or the level (+1/−1) lies over the conduction edge, it's a shallow donor as far as this search shows, and any such trap is at most metastable. Its starts had the ion at or beside its site, so that form and level are for an ion that has had no time to diffuse away. Parting into a neutral vacancy and a distant ion is often lower, and is estimated apart, where both were calculated. That adds the vacancy's formation energy to that of the added ion that is its cell's lowest in r²SCAN, with no interaction or barrier. Charge 0 wasn't searched, since all three traps of one electron that we tested gave it to the band in a larger cell. A hop moves the defect by over 1.5 Å, or changes which anions are bonded to each other. It keeps its charge all the way, and in r²SCAN has a barrier back of at least 0.15 eV. Ways on which the charge leaves for a band weren't aimed at, and don't count. A move of under 2.5 Å counts only if the ion both loses a metal and gains one. Changing places with an O was hardly searched. A hop may only cross the void that it's in, and leaving that can take several times as much, so the lowest doesn't show how mobile it is. Its hops were aimed at places between the film's atoms. Most leave its own site vacant, though an O may move in. Those by way of a second vacancy, which may be far lower, weren't searched. A hop's barrier is r²SCAN's highest saddle over the start, with no zero-point energy or correction for images. Where it has several, those within 0.1 eV of that one were tested too, and some lower ones, as where its prefactor is large. Its rate adds the waiting time over any of them that lengthens the wait by a quarter or more in some method. An untested one may still be the slowest. A rate is along that one way, and counts no time in any minimum but the start. A hop's end may fall further. A single hop may be undone, so these aren't the activation energies of diffusion. Climbing-image nudged elastic bands (NEBs) ran towards the likeliest neighbouring minima. A saddle was sought at each hump, and any that converged was relaxed down both sides, until saddles, or NEBs with no hump, joined the two ends, or a few rounds had run. The lowest hops found are given, with each sort of end in turn. Rates are from harmonic transition-state theory with quantum modes and no thermal expansion, times Skodje and Truhlar's tunnelling factor for a parabolic barrier. A prefactor is one saddle's rate divided by exp(−barrier/kT), so it includes the zero-point energy, which the barrier leaves out. Every method's rate has r²SCAN's prefactor, in which any other mode within 15 cm⁻¹ of zero counts as 15. The modes are the whole cell's, at the lower cutoff. Structures and charges are r²SCAN's. A way that was still unjoined after a few rounds of NEBs was dropped, unless those put it under every joined hop, in which case more were run. In, Ga and Zn count as bonded to O, F or N within 2.65, 2.35 and 2.5 Å, and to Cl within 0.35 more. Two anions are bonded within 2.1 Å, or 2.3 with Cl. A metal's count of O leaves out an added O₂. Its bond to O is broken or made if it passes that length by 0.15 Å on both sides.", "film's_making": "The film is modelled by 8 cubic, periodic and stoichiometric cells of 168 atoms, with no surface and no hydrogen of their own. A learned potential cooled each from a melt, at 3 K/ps from 1,900 to 700 K, at no pressure. r²SCAN relaxed the cells to zero pressure, though a cube keeps a shear stress of about 1 GPa, and aged them: it put a vacancy (neutral, and +2) or a proton at each O, or a hydride beside each metal atom, relaxed, undid that and relaxed again, and kept any form that was over 0.04 eV lower with no O–O or metal–metal bond. A wider search can still find lower ones. A sputtered or ALD film isn't made so, and its structure may differ.", "known_errors": "At 14 sites of seven such defects in two compositions, r²SCAN's search was repeated with about twice the starts and paths. Two, of F and Cl in an O's place, found lower starts and hadn't ended. Of the others' 14 lowest barriers, eight stayed within 0.05 eV, and six fell, by 3 to 23%, so a lower hop is often missed. Converged again in cells four times as large, in r²SCAN at the lower cutoff, 13 barriers moved by 0.06 eV (root mean square; 4% of their mean), and one of them by about 20%. Another, which moves 26 atoms, didn't converge there. At the same structures, 94 r²SCAN barriers, none of them O₂'s, differed in VASP by 0.05 eV (root mean square; 4% of their mean), and the oxide ion's by 9%. Against the RPA at the same structures, 131 barriers of F, Cl, N₂ and the oxide ion differed by 8% in r²SCAN, 4% in HSE06, 5% in DD-PBE0 and 14% in HISS (root mean squares, over their mean of 1.3 eV). These defects' prefactors weren't tested, and nor was the harmonic approximation.", "lab_check": "We know of no measured barrier or rate that is surely this defect's, so these values are unchecked.", "cell": {"atoms": "In24 Ga24 Zn24 O96", "side_Å": 12.85, "film's_density_g/cm³": 5.88}, "site": "cell 3, site 111 (InGaZn2), an O that was chosen at random, apart from its cell's others", "charges": [{"charge": "+1", "start": {"it_is": "a fluoride ion", "its_anions": [{"atom": "F", "its_metals_(and_how_many_O_each_has)": "Ga at 1.99 Å (4 O), Zn at 2.11 Å (4 O), Zn at 2.37 Å (3 O)", "Bader_charge_e": -0.81}]}, "search": "90 relaxations at neighbouring places, 77 NEBs and 81 saddles, some of which may be the same", "hops": [{"hop": "F moves to another place", "its_move_Å": 3.4, "its_metals": {"kept": "none", "lost": "GaZn2", "gained": "In2Ga"}, "from_its_site_at_the_start_and_the_end_Å": [1.2, 4.0], "an_O_ends_within_1_Å_of_where_it_was": false, "saddles_on_the_way": 2, "film's_change": {"furthest_move": "F by 3.40 Å", "move_over_0.5_Å": "1 F, 2 Zn and 5 O", "bonds_broken": "3 In–O and 4 Zn–O", "bonds_made": "3 In–O, 1 Ga–O and 2 Zn–O"}, "saddle": {"its_unstable_mode_moves_most": "F", "its_anions": [{"atom": "F", "its_metals_(and_how_many_O_each_has)": "Ga at 2.03 Å (4 O), In at 2.25 Å (5 O)", "Bader_charge_e": -0.8}], "atoms_within_3.5_Å_of_the_moving_F_xyz": "F 0.00 0.00 0.00; Ga 0.15 1.18 1.65; In 1.05 -1.91 0.56; O 0.49 -0.50 2.37; Ga -2.10 1.25 -0.43; O -0.82 2.34 0.49; O -0.96 -0.20 -2.40; O -1.05 -2.41 0.87; O 1.87 1.77 1.53; O 1.76 1.32 -2.09; Zn -1.21 -1.48 2.49; Zn -0.56 -2.07 -2.39; Ga 0.18 1.07 -3.12; Zn -2.60 -2.06 -0.23; O 0.71 -3.05 -1.23; O 3.11 -1.25 0.41; O -3.31 -0.32 -0.70", "imaginary_wavenumber_cm⁻¹": 116}, "end": {"it_is": "a fluoride ion", "its_anions": [{"atom": "F", "its_metals_(and_how_many_O_each_has)": "In at 2.18 Å (5 O), Ga at 2.18 Å (4 O), In at 2.52 Å (5 O)", "Bader_charge_e": -0.8}]}, "end_over_the_start_eV": {"r²SCAN": 0.69, "HSE06": 0.55, "DD-PBE0": 0.53, "HISS": 0.36, "HSE06, relaxed": 0.55}, "barrier_eV": {"r²SCAN": 0.96, "HSE06": 0.86, "DD-PBE0": 0.84, "HISS": 0.72, "HSE06, relaxed": 0.85}, "barrier's_range_across_methods": {"eV": 0.24, "percent_of_their_mean": 28}, "zero-point_change_eV": 0.08, "rates": {"100 °C": {"prefactor_THz": 0.076, "log10_of_the_rate_per_second": {"r²SCAN": -2.0, "HSE06": -0.7, "DD-PBE0": -0.5, "HISS": 1.1, "HSE06, relaxed": -0.6}, "range_in_decades": 3.2}, "250 °C": {"prefactor_THz": 0.11, "log10_of_the_rate_per_second": {"r²SCAN": 1.8, "HSE06": 2.8, "DD-PBE0": 2.9, "HISS": 4.1, "HSE06, relaxed": 2.8}, "range_in_decades": 2.3}, "400 °C": {"prefactor_THz": 0.13, "log10_of_the_rate_per_second": {"r²SCAN": 4.0, "HSE06": 4.7, "DD-PBE0": 4.8, "HISS": 5.7, "HSE06, relaxed": 4.7}, "range_in_decades": 1.8}}}], "barriers_of_the_other_hops_that_were_found,_in_r²SCAN_at_the_lower_cutoff_eV": [1.17, 1.2, 1.43, 1.77, 1.81, 1.88, 2.25, 2.25, 2.9, 2.92], "notes": ["While its hops were searched, it settled 0.21 eV under the first search's lowest form, in r²SCAN, and they start from there.", "r²SCAN's search also met a minimum 0.18 eV under the start, with the defect 3.5 Å away and 9 of the atoms moved by over 0.5 Å."]}], "note_on_the_runs": "A run of rough relaxations has up to four, with the time of all and the steps of the longest.", "run_times": ["rough r²SCAN relaxations of a search, in our DFT code, 25 runs (168 atoms): 340 to 2,667 s each on 4 vCPUs (AMD EPYC, Intel Xeon).", "rough r²SCAN bands, with their saddles and descents, in our DFT code, 77 runs (168 atoms): 159 to 7,260 s each on 4 vCPUs (AMD EPYC, Intel Xeon).", "r²SCAN saddle search and single point, in our DFT code (168 atoms): 324 s on 8 vCPUs (AMD EPYC).", "single points in HSE06, DD-PBE0, HISS, with the search for lower states, in our DFT code, 2 runs (168 atoms): 43 to 46 s each on one H100.", "HSE06 saddle search and single point, in our DFT code (168 atoms): 42 s on one H100.", "r²SCAN relaxation and single point, in our DFT code (168 atoms): 186 s on 8 vCPUs (AMD EPYC).", "HSE06 relaxation and single point, in our DFT code (168 atoms): 27 s on one H100.", "the whole cell's rough r²SCAN force constants, by finite differences, in our DFT code, 2 runs (168 atoms): 221 to 253 s each on one H100."]}